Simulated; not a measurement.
{"property": "local vibrational modes of a defect", "host": "germanium", "formula": "Ge", "defect": "S on a site of Ge paired with a vacancy of Ge", "symbol": "S_Ge–v_Ge", "charge": "-1", "method": "Plane-wave PAW DFT in VASP 6.6.1, in the meta-GGA r²SCAN, was to relax the defect in a supercell, of 64 sites with a 2×2×2 k-mesh, and find its modes by finite displacements. The form and spin that it starts from were the lowest at this charge in HSE06, in a search of many sites, shapes and spins in our DFT code, on an earlier build, in which this charge is stable for some Fermi levels. That leaves out states whose carrier spreads into the host's bands. Such a search misses a lower form in about 4% of cases.", "no_result_in_r²SCAN_in_that_cell": "Its highest filled level and its lowest empty one nearly coincide. So it has no wavenumbers here, which doesn't show that the real defect lacks local modes.", "run_times": ["r²SCAN relaxation, force constants and local modes, in VASP, with no result: 2,312 s on 32 vCPUs (Intel Xeon)."]}